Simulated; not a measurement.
{"property": "segregation of a dopant, solute or vacancy to a planar fault", "host": "Si", "host_structure": "diamond-cubic", "fault": "extrinsic stacking fault on (1 1 1)", "guest": "interstitial Na, at a charge of +1", "series": ["Interstitials at the extrinsic stacking fault on (1 1 1) in diamond-cubic Si"], "definition": "A segregation energy is that of the cell with the guest at a site, less that with it at the reference, 15.3 Å from the fault's middle. A negative one means that the fault binds the guest. The cell has a uniform background of opposite charge, and no free carriers. The record is for this charge alone, which needn't be the stable one.", "method": "r²SCAN in VASP 6.6.1, with plane waves and PAW, in a fixed periodic cell of 240 sites, in which the faults lie 31 Å apart and the guest 13.3 Å from its images. The learned potential PET-MAD, which knows no charge, relaxed 17 starts, in the empty spheres and bonds near the fault and far from it. r²SCAN relaxed every atom from 11 starts, among them the potential's lowest forms, shaken and without symmetry. It took the PAW files Si and Na_pv, and our own optimiser moved the atoms. Any Bader charges are critic2's, on VASP's grid, and any moments are within the PAW spheres. The plane waves had a cutoff of 350 eV, with Gaussian smearing of 0.01 eV, and energies are taken to zero width. The k-mesh was 2×2×1, shifted off Γ. Each final structure was run with and without spin, unless it had closed shells and a gap of over 0.4 eV, and the lower state kept. HSE06 and PBEsol repeated the main sites as single points on r²SCAN's structures, at 350 and 350 eV. The structures were scaled by 0.999 for PBEsol, which brings the pure host to that functional's own volume. HSE06 began from r²SCAN's spin, at the one k-point (¼, ¼, ¼) and with a coarser grid for the orbitals, and its energies add r²SCAN's change from those to its own mesh and grid. There is no spin–orbit coupling, and no vibration or temperature. Neighbours are listed out to 2.87 Å, or to 1.22 times the nearest one's distance if that is more. The clean fault's and the perfect crystal's values are from smaller cells, with their own meshes and cutoffs. VASP's warning BRMIX is harmless where it comes from starting a charged cell with neutral atoms' densities.", "known_errors": "No segregation energy has been checked against a measurement. Wider or longer cells moved ten guests' energies by 0.003 eV (3%) on average, and at most by 0.019. A search with about three times the starts, and harder shakes, changed one of 32 cases drawn at random by over 0.01 eV: an interstitial H, by 0.08. None of those guests had a lone pair. Any checks and tests that are quoted were made in another program, our DFT code, on like cells. On 33 cases in semiconductors, the two programs' segregation energies differed on average by 0.005 eV (2%) in r²SCAN and 0.004 (2%) in HSE06, and at most by 0.04 of 1.5 eV.", "segregation_energy_on_the_lowest_site_found_in_or_beside_the_fault_eV": {"r2SCAN": -0.724, "HSE06": -0.709, "PBEsol": -0.696}, "agreement": "The methods agree on the sign. They span 0.028, or 4% of their mean size.", "sites": [{"height_ang": -0.38, "segregation_energy_eV": {"r2SCAN": -0.021, "HSE06": -0.018, "PBEsol": -0.02}, "r2SCAN": {"neighbours_ang": "4 Si at 2.505, 3 Si at 2.771, 3 Si at 2.782", "bader_charge_e": 0.8, "gap_on_a_mesh_that_misses_the_band_edges_eV": 0.96}}, {"height_ang": 3.15, "segregation_energy_eV": {"r2SCAN": -0.724, "HSE06": -0.709, "PBEsol": -0.696}, "r2SCAN": {"neighbours_ang": "6 Si at 2.628, 6 Si at 2.990", "bader_charge_e": 0.8, "gap_on_a_mesh_that_misses_the_band_edges_eV": 0.92}}, {"height_ang": -5.92, "segregation_energy_eV": {"r2SCAN": -0.012}, "r2SCAN": {"neighbours_ang": "1 Si at 2.498, 3 Si at 2.506, 3 Si at 2.771, 3 Si at 2.783", "bader_charge_e": 0.8, "gap_on_a_mesh_that_misses_the_band_edges_eV": 0.89}}, {"height_ang": 15.34, "role": "the reference", "stands_at_eV": 0.0, "r2SCAN": {"neighbours_ang": "2 Si at 2.502, 2 Si at 2.506, 3 Si at 2.771, 3 Si at 2.782", "bader_charge_e": 0.8, "gap_on_a_mesh_that_misses_the_band_edges_eV": 0.81}}], "clean_fault_r2SCAN": {"energy_mJ_per_m2": 42.3, "expansion_along_the_normal_ang": 0.036, "volume_for_each_site_ang3": 20.15}, "perfect_crystal_r2SCAN": {"space_group": "Fd-3m (227)", "unstrained_cell_to_which_the_indices_refer": {"a_ang": 5.44, "b_ang": 5.44, "c_ang": 5.44, "alpha": 90.0, "beta": 90.0, "gamma": 90.0}, "bulk_modulus_at_fixed_shape_and_sites_GPa": 98, "unstrained_gap_on_its_own_denser_mesh_eV": 0.78}, "structures_r2SCAN": {"about": "The atoms are those nearest the guest, in Å from it, with z along the fault's normal.", "cell_ang": [[11.54, -6.663, 0.0], [0.0, 13.325, 0.0], [0.0, 0.0, 31.444]], "at_a_height_of_3.15_ang": ["Na 0.000 0.000 0.000", "Si -2.016 -1.164 -1.221", "Si 0.000 2.327 -1.221", "Si 2.015 -1.164 -1.221", "Si -2.015 -1.163 1.224", "Si 0.000 2.326 1.224", "Si 2.015 -1.164 1.224", "Si -1.937 1.118 -1.982", "Si 0.000 -2.236 -1.982", "Si 1.936 1.118 -1.982", "Si -1.937 1.118 1.986", "Si 0.000 -2.236 1.986", "Si 1.936 1.118 1.986"], "at_the_reference": ["Na 0.000 0.000 0.000", "Si -0.001 0.000 2.501", "Si 2.041 1.178 -0.846", "Si -2.044 1.179 -0.845", "Si -0.001 -2.359 -0.845", "Si 1.962 1.132 1.594", "Si -0.002 -2.267 1.594", "Si -1.964 1.133 1.595", "Si -0.001 2.261 -1.619", "Si 1.958 -1.133 -1.619", "Si -1.961 -1.132 -1.618"]}, "run_times": ["r²SCAN relaxation of the perfect crystal, in VASP (2 atoms): 40 s on 16 vCPUs (AMD EPYC).", "r²SCAN relaxation of a fault, with single points of it and of the perfect crystal, in VASP (20 atoms): 206 s on 32 vCPUs (AMD EPYC).", "a search of a guest's sites and forms on the learned potential PET-MAD (240 atoms): 213 s on 16 vCPUs (AMD EPYC).", "r²SCAN runs of the wide cell without a guest, in VASP, 2 runs (240 atoms): 833 to 2,368 s each on 32 vCPUs (AMD EPYC).", "r²SCAN relaxation and single point of a guest at one site, in VASP, 11 runs (241 atoms): 2,225 to 6,146 s each on 32 vCPUs (AMD EPYC, Intel Xeon).", "HSE06 single points on r²SCAN's structures, in VASP, 3 runs (241 atoms): 2,363 to 2,853 s each on 32 vCPUs (AMD EPYC).", "PBEsol search for the perfect crystal's volume, in VASP (2 atoms): 10 s on 16 vCPUs (Intel Xeon).", "PBEsol single points on r²SCAN's structures, in VASP, 3 runs (241 atoms): 309 to 435 s each on 32 vCPUs (AMD EPYC)."]}